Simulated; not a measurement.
{"material": "C2/m BaBiO₃(111) on I-42d CuAlTe₂(110)", "family": "junctions of semiconductors and insulators", "design": {"substrate": "CuAlTe2", "film": "BaBiO3", "fit": 1}, "method": "One abrupt interface between two stoichiometric slabs in vacuum, at 0 K, with the film strained to the substrate. Indices are on the axes of each space group's standard setting. Each crystal was relaxed beforehand in r²SCAN+rVV10 in VASP. The learned potential PET-MAD ranked its faces and endings, and with D3 chose the arrangement, and but for magnetic metals and some other magnets set the film's thinning and inner displacements and each slab's far face, which DFT holds as they are. r²SCAN+rVV10 in our DFT code (PAW, 480 eV, dipole correction) relaxed up to 6 Å on each side of the interface, and the same atoms of each slab alone, for up to three pairs of endings. The values are those of the pair with the highest work of separation less the cost of its two cuts, which is the potential's less what the bare slabs gain in DFT. Band edges are those of the unstrained bulk crystals in HSE06, plus any spin–orbit shift from r²SCAN in VASP, lined up by the atoms' potentials in each slab's middle, and followed to the interface along any field there.", "check_against_measurements": {"summary": "The valence offsets were compared with published measurements on 103 pairs, whatever face was measured, and the conduction offsets on 40, many of them derived from measured gaps. They were 0.91 and 0.93 eV off (root mean square). Half of the valence offsets were within 0.38 eV, but 19 missed by over 1 eV, and the worst by 3.9 eV. Sorted afterwards, those with a face that is said to be made neutral by a partly filled plane, or with a warning of a field, did no better than predicting no change, and those with a gap of over 6 eV were about 1.2 eV off. The work and the dipole are unchecked. About a fifth of the library was added after this comparison: most of its magnets, ordered alloys and semimetals, every crystal of over 24 atoms, and those with Pr, Nd or a noble gas.", "properties": {"valence offset": {"bar": "missed, with a mean error in a change of 0.92 eV, against a bar of 0.35 and 1.76 for predicting no change", "least_change_taken_as_resolved": "0.95 eV"}, "conduction offset": {"bar": "missed, with a mean error in a change of 0.70 eV, against a bar of 0.35 and 1.42 for predicting no change", "least_change_taken_as_resolved": "0.95 eV"}}}, "known_limit": "Our DFT code often warns that a k-mesh, which is shifted off Γ, lacks the crystal's symmetry. For 107 bulk crystals with that warning, the HSE06 gaps were within 0.1 eV of VASP's. Its effect on the slabs is untested.", "warnings": ["Spin–orbit coupling may close or invert BaBiO₃'s gap, which these edges don't allow for, so they may be out by a few tenths of an eV.", "Nothing tests how far the two crystals would react in time, or whether this interface could be grown. Other faces, endings or oxygen contents can give very different values."], "caution": "Some of these results are doubtful; see the notes after them.", "substrate": {"formula": "CuAlTe2", "space_group": "I-42d", "lattice_lengths_A": [6.017, 6.017, 11.96], "face": "(110)", "cells_in_the_ending": 1, "outer_planes_before_relaxing": "CuAlTe₂, CuAlTe₂ at 2.2 Å", "on_the_relaxed_bare_face": "each element's outermost atom lies at a depth of 0.0 Å for Te, 1.0 Å for Cu and 1.1 Å for Al", "hse06_gap_eV": 2.11, "r2scan_rvv10_gap_without_spin_orbit_coupling_eV": 1.69, "spin_orbit_coupling_included": true, "bare_ionisation_energy_eV": 5.32, "bare_electron_affinity_eV": 3.21}, "film": {"formula": "BaBiO3", "space_group": "C2/m", "lattice_lengths_A": [10.615, 6.133, 6.196], "face": "(111)", "cells_in_the_ending": 1, "outer_planes_before_relaxing": "O₂, Ba₂Bi₂O at 1.3 Å, O at 1.6 Å, O₂ at 2.7 Å", "on_the_relaxed_bare_face": "each element's outermost atom lies at a depth of 0.0 Å for O, 0.9 Å for Bi and 0.9 Å for Ba", "note": "The lattice lengths are the unstrained crystal's, and the bare levels the strained film's.", "hse06_gap_eV": 0.59, "r2scan_rvv10_gap_without_spin_orbit_coupling_eV": 0.24, "spin_orbit_coupling_included": true, "bare_ionisation_energy_eV": 5.21, "bare_electron_affinity_eV": 4.63}, "fit": "2 cells of BaBiO₃(111) on 2 of CuAlTe₂(110), with [01-1] along [1-10], in 101.8 Å² and 232 atoms; the film is strained by −2.2% and −2.6% in the plane and +2.3% along its normal", "values": {"valence_offset_eV": -0.38, "conduction_offset_eV": -1.91, "work_of_separation_J_per_m2": 1.44, "shortest_distance_across_A": 1.71, "interface_dipole_eV": -0.49, "alignment": "staggered (type II), with the lower conduction edge in BaBiO₃ and the higher valence edge in CuAlTe₂"}, "standard_errors": {"valence_offset_eV": 0.2, "conduction_offset_eV": 0.2, "interface_dipole_eV": 0.2}, "definitions": {"valence_offset_eV": "The film's valence edge less the substrate's.", "conduction_offset_eV": "The film's conduction edge less the substrate's.", "work_of_separation_J_per_m2": "The energy to part the interface into two relaxed slabs, with the film still strained.", "shortest_distance_across_A": "The shortest distance between an atom of the substrate and one of the film.", "interface_dipole_eV": "How far joining raises the film's levels against the substrate's, from where a common vacuum level puts them.", "standard_errors": "Rough allowances for tied endings, a field in a slab, charge in r²SCAN's bands or a semimetal's gap on the k-mesh. They aren't statistical, and leave out the method's own error."}, "search": ["the learned potential PET-MAD, with D3's dispersion, relaxed 64 placings of 2 pairs of endings, and has a work of separation of 1.50 J/m² for this one", "CuAlTe₂ ends, before relaxing and in one cell of its face, in CuAlTe₂, CuAlTe₂ at 2.2 Å", "BaBiO₃ ends, before relaxing and in one cell of its face, in O₂, Ba₂Bi₂O at 1.3 Å, O at 1.6 Å, O₂ at 2.7 Å"], "other_endings": ["in the same DFT with BaBiO₃ ending in O, O at 0.5 Å, Ba₂Bi₂O at 1.8 Å, O at 2.1 Å (the cut goes through a plane of O₂, and leaves it partly filled, with O), which ranks 0.19 J/m² behind: valence offset −0.42 eV, conduction offset −1.94 eV, dipole −0.49 eV and work of separation 1.32 J/m², with a bare ionisation energy of 5.25 eV for BaBiO₃ and O–Al nearest across (its joined cell's furthest atom, of O, moved 1.94 Å; less sure, for charge in r²SCAN's own bands, a rearranged joined cell and the start of a reaction or of mixing)"], "bonding": "shortest distance across 1.71 Å (O–Al, the film's atom first); contacts within 1.17 times their covalent radii and 0.7 Å of both atoms' shortest: O–Al 2.0 per nm² at 1.71–1.72 Å, O–Cu 2.0 per nm² at 1.90–1.91 Å, Ba–Te 3.9 per nm² at 3.51–3.56 Å", "structure": {"cell_A": [[4.933, 6.934, 0.0], [-9.745, 6.934, 0.0], [0.0, 0.0, 57.6]], "symbols": "Te Cu Al Te Te Cu Al Te Te Cu Al Te Te Cu Al Te Te Cu Al Te Te Cu Al Te Te Cu Al Te Te Cu Al Te Te Cu Al Te Te Cu Al Te Te Cu Al Te Te Cu Al Te Te Cu Al Te Te Cu Al Te Te Cu Al Te Te Cu Al Te Te Cu Al Te Te Cu Al Te O O O Ba Bi Bi Ba O O O O O O Ba Bi Bi Ba O O O O O O Ba Bi Bi Ba O O O O O O Ba Bi Bi Ba O O O O O O Ba Bi Bi Ba O O O O O O Ba Bi Bi Ba O O O O O O Ba Bi Bi Ba O O O O O O Ba Bi Bi Ba O O O O O O Ba Bi Bi Ba O O O O O O Ba Bi Bi Ba O O O O O O Ba Bi Bi Ba O O O O O O Ba Bi Bi Ba O O O O O O Ba Bi Bi Ba O O O O O O Ba Bi Bi Ba O O O O O O Ba Bi Bi Ba O O O O O O Ba Bi Bi Ba O O O", "substrate_atoms": 72, "positions_from_the_learned_potential_A": [[2.34, 6.09, 7.47], [-2.81, 7.24, 8.17], [1.87, 3.65, 8.26], [-0.09, 2.57, 7.13], [-1.19, 6.0, 9.64], [-0.84, 3.4, 9.42], [1.24, 7.01, 9.63], [-5.91, 9.62, 9.66], [0.06, 2.6, 11.72], [-7.25, 10.41, 11.7], [-2.42, 6.9, 11.77], [2.44, 6.05, 11.79], [-6.08, 9.5, 13.84], [1.26, 6.93, 13.88], [-1.2, 3.47, 13.88], [-1.17, 6.1, 13.92], [2.5, 6.1, 15.97], [-2.41, 6.93, 16.01], [-7.28, 10.4, 16.01], [-0.01, 2.57, 16.05], [-1.21, 6.04, 18.1], [-1.2, 3.47, 18.14], [1.26, 6.93, 18.14], [-6.04, 9.56, 18.17], [0.05, 2.63, 20.19], [-7.26, 10.39, 20.3], [-2.4, 6.94, 20.29], [2.46, 6.03, 20.28], [-6.06, 9.49, 22.37], [1.29, 6.91, 22.41], [-1.21, 3.47, 22.36], [-1.16, 6.11, 22.44], [2.5, 6.11, 24.46], [-4.75, 13.78, 24.56], [-7.2, 10.44, 24.6], [0.04, 2.56, 24.42], [-5.0, 6.09, 7.47], [-0.4, 0.31, 8.17], [-0.53, 10.58, 8.26], [-2.5, 9.5, 7.13], [-3.59, 12.93, 9.64], [-3.25, 10.33, 9.42], [-6.09, 7.01, 9.63], [-3.5, 2.68, 9.66], [-2.35, 9.53, 11.72], [-4.85, 3.47, 11.7], [-4.82, 13.83, 11.77], [-4.9, 6.05, 11.79], [1.26, 9.5, 13.84], [-6.08, 6.93, 13.88], [-3.61, 10.4, 13.88], [-8.51, 6.1, 13.92], [-4.84, 6.1, 15.97], [-9.75, 6.93, 16.01], [0.06, 10.4, 16.01], [-2.41, 9.5, 16.05], [-3.62, 12.97, 18.1], [-3.61, 10.4, 18.14], [-6.08, 6.93, 18.14], [-3.63, 2.63, 18.17], [-2.35, 9.56, 20.19], [0.09, 10.38, 20.31], [0.0, 0.01, 20.28], [-4.87, 6.02, 20.27], [1.28, 9.48, 22.38], [-6.04, 6.91, 22.38], [-3.61, 10.4, 22.36], [-8.49, 6.1, 22.41], [-4.84, 6.14, 24.44], [-2.35, 6.85, 24.61], [-4.82, 3.55, 24.59], [-2.37, 9.5, 24.42], [1.64, 9.2, 50.42], [-3.99, 7.78, 50.47], [-1.24, 8.44, 49.62], [1.2, 6.83, 49.57], [0.09, 10.21, 49.56], [-2.61, 6.94, 49.25], [-1.28, 3.31, 49.33], [-3.67, 5.15, 49.09], [-1.02, 5.9, 48.34], [-1.77, 11.15, 47.89], [-3.38, 7.66, 47.48], [0.77, 9.64, 47.56], [-6.26, 6.81, 46.59], [-3.92, 5.15, 46.28], [-0.21, 5.22, 46.26], [2.25, 8.68, 46.3], [-1.37, 8.77, 46.21], [0.9, 7.14, 45.91], [-1.23, 11.26, 44.98], [-1.83, 5.97, 44.83], [-3.48, 2.75, 44.58], [-4.02, 7.86, 44.43], [-1.27, 8.52, 43.47], [1.03, 6.95, 43.17], [-0.16, 10.43, 43.13], [-2.62, 6.97, 43.13], [-1.4, 3.52, 43.09], [-3.98, 5.42, 42.78], [-1.23, 6.07, 41.83], [-1.77, 11.19, 41.68], [-3.42, 7.96, 41.43], [0.92, 9.61, 41.28], [-6.14, 6.8, 40.33], [-3.84, 5.23, 40.02], [-0.15, 5.25, 39.98], [2.31, 8.71, 39.98], [-1.34, 8.73, 39.94], [0.96, 7.16, 39.64], [-6.09, 4.35, 38.68], [-1.76, 6.0, 38.53], [-3.41, 2.77, 38.28], [-3.95, 7.89, 38.13], [-1.2, 8.55, 37.18], [1.1, 6.97, 36.87], [-0.09, 10.46, 36.83], [-2.55, 6.99, 36.83], [-1.33, 3.54, 36.79], [-3.91, 5.44, 36.49], [-1.16, 6.09, 35.54], [-1.7, 11.21, 35.38], [-3.35, 7.99, 35.14], [0.99, 9.63, 34.99], [-6.07, 6.82, 34.03], [-3.77, 5.25, 33.72], [-0.08, 5.27, 33.69], [2.38, 8.74, 33.69], [-1.27, 8.76, 33.64], [1.03, 7.19, 33.34], [-6.02, 4.37, 32.39], [-1.69, 6.02, 32.24], [-3.34, 2.8, 31.99], [-3.88, 7.91, 31.84], [-1.15, 8.63, 30.82], [1.2, 6.97, 30.43], [-4.91, 3.53, 30.61], [-2.51, 6.99, 30.57], [-1.24, 3.57, 30.42], [-3.83, 5.36, 30.42], [-1.16, 6.07, 29.26], [-1.3, 11.21, 29.17], [-3.51, 7.88, 28.93], [-3.74, 2.68, 29.02], [-6.33, 7.14, 27.83], [-3.71, 5.26, 27.67], [-4.97, 8.77, 27.3], [-7.5, 5.36, 27.24], [-1.24, 8.75, 27.7], [0.89, 7.19, 27.79], [-4.29, 3.07, 26.13], [-1.76, 6.48, 26.37], [-3.24, 12.67, 50.42], [0.88, 4.31, 50.47], [-6.11, 11.9, 49.62], [-3.67, 10.29, 49.57], [-4.78, 13.68, 49.56], [2.26, 3.47, 49.25], [-6.15, 6.78, 49.33], [1.2, 1.69, 49.09], [-5.89, 9.37, 48.34], [3.11, 7.68, 47.89], [1.5, 4.2, 47.48], [-4.11, 13.1, 47.56], [-1.38, 3.35, 46.59], [0.95, 1.68, 46.28], [-5.08, 8.69, 46.26], [-2.63, 12.15, 46.3], [3.5, 5.3, 46.21], [-3.97, 10.61, 45.91], [3.64, 7.79, 44.98], [-6.7, 9.44, 44.83], [-8.36, 6.22, 44.58], [0.85, 4.4, 44.43], [-6.14, 11.99, 43.47], [-3.85, 10.41, 43.17], [4.72, 6.97, 43.13], [2.25, 3.5, 43.13], [-6.28, 6.99, 43.09], [0.89, 1.95, 42.78], [-6.1, 9.54, 41.83], [3.11, 7.72, 41.68], [1.45, 4.5, 41.43], [-3.95, 13.08, 41.28], [-1.26, 3.33, 40.33], [1.03, 1.76, 40.02], [-5.03, 8.71, 39.98], [-2.56, 12.18, 39.98], [3.54, 5.27, 39.94], [-3.92, 10.63, 39.64], [-1.22, 0.88, 38.68], [-6.63, 9.46, 38.53], [-8.29, 6.24, 38.28], [0.92, 4.42, 38.13], [-6.07, 12.01, 37.18], [-3.78, 10.44, 36.87], [4.78, 6.99, 36.83], [2.32, 3.52, 36.83], [-6.21, 7.01, 36.79], [0.96, 1.97, 36.49], [-6.03, 9.56, 35.54], [3.18, 7.74, 35.38], [1.52, 4.52, 35.14], [-3.88, 13.1, 34.99], [-1.19, 3.36, 34.03], [1.1, 1.78, 33.72], [-4.96, 8.74, 33.69], [-2.49, 12.2, 33.69], [3.61, 5.29, 33.64], [-3.85, 10.65, 33.34], [-1.15, 0.91, 32.39], [-6.56, 9.49, 32.24], [-8.22, 6.27, 31.99], [0.99, 4.45, 31.84], [-6.05, 12.05, 30.78], [-3.67, 10.48, 30.44], [-0.05, 0.06, 30.57], [2.37, 3.52, 30.55], [-6.15, 7.01, 30.44], [1.07, 1.91, 30.35], [-6.02, 9.55, 29.16], [3.56, 7.79, 28.96], [1.39, 4.44, 28.94], [-3.64, 13.02, 29.02], [-1.45, 3.69, 27.79], [1.15, 1.79, 27.66], [-0.13, 5.36, 27.18], [2.34, 8.77, 27.33], [3.67, 5.27, 27.68], [-3.92, 10.62, 27.74], [-9.05, 6.5, 26.29], [-6.65, 9.93, 26.15]], "relaxed_positions_A": [[2.34, 6.09, 7.47], [-2.81, 7.24, 8.17], [1.87, 3.65, 8.26], [-0.09, 2.57, 7.13], [-1.19, 6.0, 9.64], [-0.84, 3.4, 9.42], [1.24, 7.01, 9.63], [-5.91, 9.62, 9.66], [0.06, 2.6, 11.72], [-7.25, 10.41, 11.7], [-2.42, 6.9, 11.77], [2.44, 6.05, 11.79], [-6.08, 9.5, 13.84], [1.26, 6.93, 13.88], [-1.2, 3.47, 13.88], [-1.17, 6.1, 13.92], [2.5, 6.1, 15.97], [-2.41, 6.93, 16.01], [-7.28, 10.4, 16.01], [-0.01, 2.57, 16.05], [-1.21, 6.04, 18.1], [-1.2, 3.47, 18.14], [1.26, 6.93, 18.14], [-6.04, 9.56, 18.17], [0.06, 2.64, 20.19], [-7.25, 10.38, 20.3], [-2.4, 6.94, 20.29], [2.46, 6.02, 20.29], [-6.05, 9.48, 22.37], [1.29, 6.9, 22.4], [-1.19, 3.45, 22.36], [-1.15, 6.1, 22.46], [2.53, 6.1, 24.44], [-4.72, 13.73, 24.57], [-7.18, 10.42, 24.61], [0.06, 2.57, 24.44], [-5.0, 6.09, 7.47], [-0.4, 0.31, 8.17], [-0.53, 10.58, 8.26], [-2.5, 9.5, 7.13], [-3.59, 12.93, 9.64], [-3.25, 10.33, 9.42], [-6.09, 7.01, 9.63], [-3.5, 2.68, 9.66], [-2.35, 9.53, 11.72], [-4.85, 3.47, 11.7], [-4.82, 13.83, 11.77], [-4.9, 6.05, 11.79], [1.26, 9.5, 13.84], [-6.08, 6.93, 13.88], [-3.61, 10.4, 13.88], [-8.51, 6.1, 13.92], [-4.84, 6.1, 15.97], [-9.75, 6.93, 16.01], [0.06, 10.4, 16.01], [-2.41, 9.5, 16.05], [-3.62, 12.97, 18.1], [-3.61, 10.4, 18.14], [-6.08, 6.93, 18.14], [-3.63, 2.63, 18.17], [-2.34, 9.57, 20.19], [0.1, 10.37, 20.3], [-0.0, 0.01, 20.27], [-4.88, 6.01, 20.28], [1.28, 9.48, 22.39], [-6.04, 6.9, 22.38], [-3.59, 10.38, 22.36], [-8.48, 6.09, 22.42], [-4.82, 6.12, 24.43], [-2.34, 6.82, 24.62], [-4.8, 3.51, 24.61], [-2.36, 9.51, 24.45], [1.63, 9.21, 50.44], [-3.99, 7.79, 50.48], [-1.24, 8.45, 49.63], [1.2, 6.84, 49.59], [0.09, 10.22, 49.57], [-2.61, 6.95, 49.27], [-1.28, 3.32, 49.34], [-3.68, 5.16, 49.1], [-1.02, 5.91, 48.36], [-1.77, 11.16, 47.9], [-3.38, 7.67, 47.5], [0.76, 9.65, 47.57], [-6.26, 6.82, 46.6], [-3.93, 5.16, 46.29], [-0.21, 5.23, 46.27], [2.24, 8.69, 46.31], [-1.37, 8.78, 46.23], [0.9, 7.15, 45.92], [-1.23, 11.27, 44.99], [-1.83, 5.98, 44.84], [-3.49, 2.76, 44.59], [-4.02, 7.87, 44.44], [-1.27, 8.53, 43.49], [1.02, 6.96, 43.18], [-0.16, 10.45, 43.14], [-2.63, 6.98, 43.14], [-1.4, 3.53, 43.1], [-3.98, 5.43, 42.79], [-1.23, 6.08, 41.84], [-1.77, 11.2, 41.69], [-3.42, 7.97, 41.44], [0.92, 9.62, 41.29], [-6.14, 6.81, 40.34], [-3.84, 5.24, 40.03], [-0.16, 5.26, 39.99], [2.31, 8.72, 39.99], [-1.34, 8.74, 39.95], [0.95, 7.17, 39.65], [-6.1, 4.36, 38.7], [-1.76, 6.01, 38.54], [-3.42, 2.79, 38.3], [-3.95, 7.9, 38.15], [-1.2, 8.56, 37.19], [1.09, 6.98, 36.88], [-0.09, 10.47, 36.85], [-2.56, 7.0, 36.85], [-1.33, 3.56, 36.8], [-3.91, 5.45, 36.5], [-1.16, 6.1, 35.55], [-1.7, 11.22, 35.4], [-3.35, 8.0, 35.15], [0.99, 9.65, 35.0], [-6.07, 6.84, 34.04], [-3.77, 5.26, 33.74], [-0.09, 5.28, 33.7], [2.38, 8.75, 33.7], [-1.27, 8.77, 33.66], [1.02, 7.2, 33.35], [-6.03, 4.38, 32.4], [-1.69, 6.03, 32.25], [-3.35, 2.81, 32.0], [-3.88, 7.92, 31.85], [-1.14, 8.66, 30.86], [1.2, 6.97, 30.43], [-4.91, 3.53, 30.64], [-2.51, 7.0, 30.59], [-1.24, 3.58, 30.4], [-3.84, 5.34, 30.47], [-1.18, 6.11, 29.28], [-1.3, 11.22, 29.25], [-3.53, 7.89, 28.98], [-3.75, 2.68, 29.07], [-6.35, 7.17, 27.83], [-3.7, 5.28, 27.7], [-4.98, 8.78, 27.26], [-7.5, 5.36, 27.25], [-1.24, 8.75, 27.73], [0.89, 7.19, 27.78], [-4.26, 3.05, 26.18], [-1.76, 6.5, 26.41], [-3.24, 12.68, 50.44], [0.88, 4.32, 50.48], [-6.11, 11.91, 49.63], [-3.67, 10.31, 49.59], [-4.78, 13.69, 49.57], [2.26, 3.48, 49.27], [-6.15, 6.79, 49.34], [1.2, 1.7, 49.1], [-5.9, 9.38, 48.36], [3.1, 7.7, 47.9], [1.49, 4.21, 47.5], [-4.11, 13.12, 47.57], [-1.39, 3.36, 46.6], [0.95, 1.69, 46.29], [-5.09, 8.7, 46.27], [-2.63, 12.16, 46.31], [3.5, 5.31, 46.23], [-3.97, 10.62, 45.92], [3.64, 7.8, 44.99], [-6.71, 9.45, 44.84], [-8.36, 6.23, 44.59], [0.85, 4.41, 44.44], [-6.14, 12.0, 43.49], [-3.85, 10.43, 43.18], [4.71, 6.98, 43.14], [2.25, 3.51, 43.14], [-6.28, 7.0, 43.1], [0.89, 1.96, 42.79], [-6.1, 9.55, 41.84], [3.11, 7.73, 41.69], [1.45, 4.51, 41.44], [-3.96, 13.09, 41.29], [-1.27, 3.34, 40.34], [1.03, 1.77, 40.03], [-5.03, 8.72, 39.99], [-2.56, 12.19, 39.99], [3.53, 5.28, 39.95], [-3.92, 10.64, 39.65], [-1.22, 0.89, 38.7], [-6.64, 9.48, 38.54], [-8.29, 6.25, 38.3], [0.92, 4.43, 38.15], [-6.07, 12.02, 37.19], [-3.78, 10.45, 36.88], [4.78, 7.0, 36.85], [2.32, 3.54, 36.85], [-6.21, 7.02, 36.8], [0.96, 1.98, 36.5], [-6.03, 9.57, 35.55], [3.18, 7.75, 35.4], [1.52, 4.53, 35.15], [-3.89, 13.11, 35.0], [-1.2, 3.37, 34.04], [1.1, 1.8, 33.74], [-4.96, 8.75, 33.7], [-2.49, 12.22, 33.7], [3.6, 5.3, 33.66], [-3.85, 10.66, 33.35], [-1.15, 0.92, 32.4], [-6.57, 9.5, 32.25], [-8.22, 6.28, 32.0], [0.99, 4.46, 31.85], [-6.06, 12.07, 30.79], [-3.69, 10.49, 30.44], [-0.05, 0.07, 30.58], [2.36, 3.53, 30.56], [-6.16, 7.02, 30.43], [1.07, 1.91, 30.37], [-6.05, 9.57, 29.14], [3.54, 7.81, 29.02], [1.35, 4.45, 28.96], [-3.63, 13.01, 29.06], [-1.48, 3.72, 27.79], [1.16, 1.8, 27.68], [-0.12, 5.35, 27.14], [2.33, 8.78, 27.31], [3.67, 5.27, 27.71], [-3.92, 10.62, 27.76], [-9.05, 6.5, 26.34], [-6.63, 9.94, 26.16]], "largest_force_eV_per_A": 0.078}, "notes_on_the_results": {"warnings": ["In r²SCAN's narrower gaps the two crystals' bands overlap, so charge that passes between them may make the offsets too small.", "The joined cell has rearranged, moving an atom of O in BaBiO₃ by 2.3 Å, and another search could end elsewhere."]}, "run_times": ["structure search with the learned potential PET-MAD and D3 (232 atoms): 975 s on 16 vCPUs (AMD EPYC).", "r²SCAN+rVV10 potentials and edges of a bulk crystal in our DFT code, 2 runs (8 to 10 atoms): 6 to 8 s each on 16 vCPUs (AMD EPYC, Intel Xeon).", "HSE06 band edges of a bulk crystal in our DFT code, 2 runs (8 to 10 atoms): 16 to 17 s each on 16 vCPUs (AMD EPYC).", "r²SCAN+rVV10 relaxation of a slab in our DFT code, 5 runs (72 to 232 atoms): 64 to 1,116 s each on 16 vCPUs (AMD EPYC).", "r²SCAN+rVV10 single point of a slab in our DFT code, 5 runs (72 to 232 atoms): 56 to 776 s each on 16 vCPUs (AMD EPYC, Intel Xeon)."]}